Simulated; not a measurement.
{"material": "Pnnm CaBr₂(010) on I4/mcm Ba₃SiO₅(110)", "family": "junctions of semiconductors and insulators", "design": {"substrate": "Ba3SiO5", "film": "CaBr2", "fit": 1}, "method": "One abrupt interface between two stoichiometric slabs in vacuum, at 0 K, with the film strained to the substrate. Indices are on the axes of each space group's standard setting. Each crystal was relaxed beforehand in r²SCAN+rVV10 in VASP. The learned potential PET-MAD ranked its faces and endings, and with D3 chose the arrangement, and but for magnetic metals and some other magnets set the film's thinning and inner displacements and each slab's far face, which DFT holds as they are. r²SCAN+rVV10 in our DFT code (PAW, 480 eV, dipole correction) relaxed up to 6 Å on each side of the interface, and the same atoms of each slab alone, for up to three pairs of endings. The values are those of the pair with the highest work of separation less the cost of its two cuts, which is the potential's less what the bare slabs gain in DFT. Band edges are those of the unstrained bulk crystals in HSE06, plus any spin–orbit shift from r²SCAN in VASP, lined up by the atoms' potentials in each slab's middle, and followed to the interface along any field there.", "check_against_measurements": {"summary": "The valence offsets were compared with published measurements on 103 pairs, whatever face was measured, and the conduction offsets on 40, many of them derived from measured gaps. They were 0.91 and 0.93 eV off (root mean square). Half of the valence offsets were within 0.38 eV, but 19 missed by over 1 eV, and the worst by 3.9 eV. Sorted afterwards, those with a face that is said to be made neutral by a partly filled plane, or with a warning of a field, did no better than predicting no change, and those with a gap of over 6 eV were about 1.2 eV off. The work and the dipole are unchecked. About a fifth of the library was added after this comparison: most of its magnets, ordered alloys and semimetals, every crystal of over 24 atoms, and those with Pr, Nd or a noble gas.", "properties": {"valence offset": {"bar": "missed, with a mean error in a change of 0.92 eV, against a bar of 0.35 and 1.76 for predicting no change", "least_change_taken_as_resolved": "0.95 eV"}, "conduction offset": {"bar": "missed, with a mean error in a change of 0.70 eV, against a bar of 0.35 and 1.42 for predicting no change", "least_change_taken_as_resolved": "0.95 eV"}}}, "known_limit": "Our DFT code often warns that a k-mesh, which is shifted off Γ, lacks the crystal's symmetry. For 107 bulk crystals with that warning, the HSE06 gaps were within 0.1 eV of VASP's. Its effect on the slabs is untested.", "warnings": ["Nothing tests how far the two crystals would react in time, or whether this interface could be grown. Other faces, endings or oxygen contents can give very different values."], "caution": "Some of these results are doubtful; see the notes after them.", "substrate": {"formula": "Ba3SiO5", "space_group": "I4/mcm", "lattice_lengths_A": [7.252, 7.252, 11.241], "face": "(110)", "cells_in_the_ending": 1, "outer_planes_before_relaxing": "Ba₂O₂, Ba at 0.7 Å, O₂ at 1.3 Å, Ba₂Si₂O₄ at 2.6 Å", "on_the_relaxed_bare_face": "each element's outermost atom lies at a depth of 0.0 Å for O, 0.2 Å for Ba and 3.0 Å for Si", "hse06_gap_eV": 4.94, "r2scan_rvv10_gap_without_spin_orbit_coupling_eV": 3.93, "spin_orbit_coupling_included": true, "bare_ionisation_energy_eV": 4.22, "bare_electron_affinity_eV": -0.72}, "film": {"formula": "CaBr2", "space_group": "Pnnm", "lattice_lengths_A": [6.596, 6.896, 4.333], "face": "(010)", "cells_in_the_ending": 1, "outer_planes_before_relaxing": "Br, Ca at 1.2 Å, Br at 2.4 Å", "on_the_relaxed_bare_face": "each element's outermost atom lies at a depth of 0.0 Å for Br and 1.4 Å for Ca", "note": "The lattice lengths are the unstrained crystal's, and the bare levels the strained film's.", "hse06_gap_eV": 5.89, "r2scan_rvv10_gap_without_spin_orbit_coupling_eV": 5.06, "spin_orbit_coupling_included": true, "bare_ionisation_energy_eV": 8.11, "bare_electron_affinity_eV": 2.23}, "fit": "4 cells of CaBr₂(010) on 2 of Ba₃SiO₅(110), with [10-1] along [1-11], in 115.3 Å² and 216 atoms; the film is strained by +4.7% and −3.6% in the plane and −0.4% along its normal", "values": {"valence_offset_eV": -1.25, "conduction_offset_eV": -0.31, "work_of_separation_J_per_m2": 0.94, "shortest_distance_across_A": 2.11, "interface_dipole_eV": 2.64, "alignment": "staggered (type II), with the lower conduction edge in CaBr₂ and the higher valence edge in Ba₃SiO₅"}, "standard_errors": {}, "definitions": {"valence_offset_eV": "The film's valence edge less the substrate's.", "conduction_offset_eV": "The film's conduction edge less the substrate's.", "work_of_separation_J_per_m2": "The energy to part the interface into two relaxed slabs, with the film still strained.", "shortest_distance_across_A": "The shortest distance between an atom of the substrate and one of the film.", "interface_dipole_eV": "How far joining raises the film's levels against the substrate's, from where a common vacuum level puts them."}, "search": ["the learned potential PET-MAD, with D3's dispersion, relaxed 32 placings of 3 pairs of endings, and has a work of separation of 0.95 J/m² for this one", "Ba₃SiO₅ ends, before relaxing and in one cell of its face, in Ba₂O₂, Ba at 0.7 Å, O₂ at 1.3 Å, Ba₂Si₂O₄ at 2.6 Å", "CaBr₂ ends, before relaxing and in one cell of its face, in Br, Ca at 1.2 Å, Br at 2.4 Å"], "other_endings": ["in the same DFT with Ba₃SiO₅ ending in Ba, O₂ at 0.6 Å, Ba₂Si₂O₄ at 1.9 Å, which ranks 0.10 J/m² behind: valence offset −1.51 eV, conduction offset −0.56 eV, dipole +2.67 eV and work of separation 0.86 J/m², with a bare ionisation energy of 3.93 eV for Ba₃SiO₅ and Ca–O nearest across (its joined cell's furthest atom, of Ba, moved 3.29 Å; less sure, for states deep in a bare slab's gap, a rearranged joined cell and a rearranged bare slab)", "in the same DFT with Ba₃SiO₅ ending in BaO, Ba at 0.7 Å, O₂ at 1.3 Å, Ba₂Si₂O₄ at 2.6 Å (the cut goes through a plane of Ba₂O₂, and leaves it partly filled, with BaO), which ranks 0.46 J/m² behind: valence offset −2.18 eV, conduction offset −1.23 eV, dipole +1.71 eV and work of separation 0.45 J/m², with a bare ionisation energy of 4.22 eV for Ba₃SiO₅ and Ca–O nearest across (its joined cell's furthest atom, of Br, moved 1.00 Å)"], "bonding": "shortest distance across 2.11 Å (Ca–O, the film's atom first); contacts within 1.17 times their covalent radii and 0.7 Å of both atoms' shortest: Ca–O 2.6 per nm² at 2.11–2.17 Å, Br–Ba 9.5 per nm² at 3.17–3.85 Å", "structure": {"cell_A": [[7.608, 0.0, 0.0], [-1.392, 15.153, 0.0], [0.0, 0.0, 56.0]], "symbols": "Ba O O Ba Ba Si Si O O O O O O Ba Ba Ba O O Ba O O Ba Ba Si Si O O O O O O Ba Ba Ba O O Ba O O Ba Ba Si Si O O O O O O Ba Ba Ba O O Ba O O Ba Ba Si Si O O O O O O Ba Ba Ba O O Ba O O Ba Ba Si Si O O O O O O Ba Ba Ba O O Ba O O Ba Ba Si Si O O O O O O Ba Ba Ba O O Ba O O Ba Ba Si Si O O O O O O Ba Ba Ba O O Ba O O Ba Ba Si Si O O O O O O Ba Ba Ba O O Br Ca Br Br Ca Br Br Ca Br Br Ca Br Br Ca Br Br Ca Br Br Ca Br Br Ca Br Br Ca Br Br Ca Br Br Ca Br Br Ca Br Br Ca Br Br Ca Br Br Ca Br Br Ca Br Br Ca Br Br Ca Br Br Ca Br Br Ca Br Br Ca Br Br Ca Br Br Ca Br Br Ca Br", "substrate_atoms": 144, "positions_from_the_learned_potential_A": [[1.72, 1.9, 7.54], [3.86, 6.89, 7.95], [6.52, 4.48, 7.95], [6.36, 6.98, 9.08], [4.0, 4.39, 9.09], [-0.29, 3.73, 9.12], [3.74, 0.05, 9.12], [3.8, 1.72, 9.08], [7.26, 2.07, 9.08], [1.39, 7.42, 9.07], [1.37, 3.94, 9.09], [6.67, 4.32, 10.53], [3.69, 7.04, 10.53], [1.73, 1.89, 11.09], [1.38, 5.68, 11.71], [5.53, 1.9, 11.71], [3.5, 3.84, 11.67], [6.17, 15.11, 11.67], [5.18, 5.68, 12.42], [0.38, 3.13, 13.01], [3.08, 0.66, 13.01], [2.98, 3.27, 14.33], [0.47, 0.52, 14.33], [3.8, 0.0, 14.33], [7.26, 3.79, 14.33], [-0.19, 5.42, 14.33], [2.95, 5.94, 14.33], [5.65, 3.48, 14.33], [5.42, 0.31, 14.33], [3.08, 0.66, 15.64], [0.38, 3.13, 15.64], [5.18, 5.68, 16.19], [5.53, 1.89, 16.89], [1.38, 5.68, 16.89], [0.0, 0.0, 16.89], [3.46, 3.79, 16.89], [1.73, 1.89, 17.59], [3.83, 6.91, 18.14], [6.53, 4.45, 18.14], [6.44, 7.06, 19.46], [3.93, 4.3, 19.46], [7.26, 3.79, 19.46], [3.8, 0.0, 19.46], [3.96, 1.63, 19.46], [7.1, 2.15, 19.46], [1.5, 7.27, 19.46], [1.26, 4.1, 19.46], [6.53, 4.45, 20.77], [3.83, 6.91, 20.77], [1.73, 1.89, 21.32], [1.37, 5.75, 22.02], [5.53, 1.91, 22.0], [3.38, 3.85, 22.11], [0.04, 0.05, 22.07], [5.19, 5.79, 22.78], [0.3, 3.05, 23.27], [3.03, 0.81, 23.29], [2.92, 3.32, 24.53], [0.5, 0.46, 24.53], [3.25, 7.56, 24.79], [7.18, 3.75, 24.55], [-0.12, 5.35, 24.62], [2.99, 5.95, 25.06], [5.54, 3.6, 24.51], [5.42, 0.41, 24.43], [3.16, 0.58, 25.9], [0.16, 2.99, 25.88], [5.33, 5.67, 26.67], [5.27, 1.94, 26.83], [1.37, 5.0, 27.19], [4.4, 14.94, 28.06], [3.68, 3.94, 27.7], [1.03, 9.47, 7.54], [3.17, 14.47, 7.95], [5.82, 12.06, 7.95], [5.66, 14.55, 9.08], [3.31, 11.96, 9.09], [-0.98, 11.31, 9.12], [3.05, 7.63, 9.12], [3.11, 9.29, 9.08], [6.56, 9.64, 9.08], [0.7, 14.99, 9.07], [0.67, 11.52, 9.09], [5.97, 11.9, 10.53], [2.99, 14.61, 10.53], [1.03, 9.47, 11.09], [0.68, 13.26, 11.71], [4.84, 9.47, 11.71], [2.8, 11.41, 11.67], [6.87, 7.53, 11.67], [4.49, 13.26, 12.42], [-0.32, 10.7, 13.01], [2.38, 8.24, 13.01], [2.29, 10.85, 14.33], [-0.22, 8.09, 14.33], [3.11, 7.58, 14.33], [6.56, 11.36, 14.33], [-0.89, 13.0, 14.33], [2.25, 13.52, 14.33], [4.95, 11.06, 14.33], [4.72, 7.88, 14.33], [2.38, 8.24, 15.64], [-0.32, 10.7, 15.64], [4.49, 13.26, 16.19], [4.84, 9.47, 16.89], [0.68, 13.26, 16.89], [-0.7, 7.58, 16.89], [2.76, 11.36, 16.89], [1.03, 9.47, 17.59], [3.14, 14.49, 18.14], [5.84, 12.03, 18.14], [5.74, 14.64, 19.46], [3.23, 11.88, 19.46], [6.56, 11.36, 19.46], [3.11, 7.58, 19.46], [3.27, 9.21, 19.46], [6.41, 9.73, 19.46], [0.8, 14.85, 19.46], [0.57, 11.67, 19.46], [5.84, 12.03, 20.77], [3.14, 14.49, 20.77], [1.03, 9.47, 21.32], [0.7, 13.19, 22.01], [4.81, 9.43, 21.96], [2.7, 11.34, 21.99], [-0.63, 7.55, 22.08], [4.47, 13.25, 22.76], [-0.09, 10.67, 23.35], [2.63, 7.99, 23.33], [2.38, 11.0, 24.7], [-0.0, 8.08, 24.91], [3.83, 0.03, 24.51], [6.47, 11.27, 24.46], [-1.02, 12.92, 24.52], [2.23, 13.58, 24.37], [4.94, 10.9, 24.06], [4.9, 7.71, 24.88], [2.58, 8.55, 25.89], [-0.77, 10.61, 25.9], [5.91, 13.0, 27.11], [4.73, 9.52, 27.1], [2.34, 13.63, 27.61], [-0.24, 7.06, 27.51], [3.86, 11.82, 26.94], [5.3, 10.57, 48.46], [3.21, 11.89, 47.11], [2.87, 9.09, 46.13], [4.46, 12.96, 44.79], [1.58, 8.12, 43.75], [1.71, 10.79, 42.58], [5.52, 10.79, 41.52], [3.15, 11.89, 40.33], [3.02, 9.21, 39.15], [4.58, 12.99, 38.08], [1.59, 8.1, 36.89], [1.71, 10.79, 35.7], [5.52, 10.79, 34.65], [3.16, 11.81, 33.52], [2.77, 9.25, 32.35], [4.23, 12.71, 30.88], [0.69, 7.87, 29.23], [0.84, 10.8, 28.72], [3.05, 14.36, 48.46], [2.35, 0.53, 47.11], [0.62, 12.88, 46.13], [3.61, 1.6, 44.79], [-0.67, 11.9, 43.75], [-0.54, 14.57, 42.58], [3.27, 14.58, 41.52], [2.29, 0.53, 40.33], [0.77, 13.0, 39.15], [3.72, 1.63, 38.08], [-0.66, 11.89, 36.89], [-0.54, 14.57, 35.7], [3.27, 14.58, 34.65], [2.34, 0.61, 33.5], [0.66, 12.92, 32.87], [3.72, 1.49, 31.01], [-0.71, 11.7, 30.9], [-0.15, 14.31, 29.68], [2.19, 2.99, 48.46], [0.1, 4.31, 47.11], [7.37, 1.52, 46.13], [1.36, 5.39, 44.79], [6.08, 0.54, 43.75], [6.21, 3.21, 42.58], [2.41, 3.21, 41.52], [0.04, 4.32, 40.33], [-0.09, 1.63, 39.15], [1.47, 5.42, 38.08], [6.09, 0.53, 36.89], [6.21, 3.21, 35.7], [2.41, 3.21, 34.65], [0.02, 4.34, 33.4], [7.45, 1.53, 32.51], [1.38, 5.38, 30.99], [6.27, 0.41, 30.07], [6.7, 3.31, 29.31], [-0.06, 6.78, 48.46], [5.46, 8.1, 47.11], [5.12, 5.31, 46.13], [6.71, 9.17, 44.79], [3.83, 4.33, 43.75], [3.96, 7.0, 42.58], [0.16, 7.0, 41.52], [5.4, 8.11, 40.33], [5.27, 5.42, 39.15], [-0.78, 9.21, 38.08], [3.84, 4.31, 36.89], [3.96, 7.0, 35.7], [0.16, 7.0, 34.65], [5.2, 8.05, 33.43], [5.18, 5.38, 32.28], [6.19, 8.98, 30.88], [3.89, 4.19, 29.85], [3.54, 7.14, 28.97]], "relaxed_positions_A": [[1.72, 1.9, 7.54], [3.86, 6.89, 7.95], [6.52, 4.48, 7.95], [6.36, 6.98, 9.08], [4.0, 4.39, 9.09], [-0.29, 3.73, 9.12], [3.74, 0.05, 9.12], [3.8, 1.72, 9.08], [7.26, 2.07, 9.08], [1.39, 7.42, 9.07], [1.37, 3.94, 9.09], [6.67, 4.32, 10.53], [3.69, 7.04, 10.53], [1.73, 1.89, 11.09], [1.38, 5.68, 11.71], [5.53, 1.9, 11.71], [3.5, 3.84, 11.67], [6.17, 15.11, 11.67], [5.18, 5.68, 12.42], [0.38, 3.13, 13.01], [3.08, 0.66, 13.01], [2.98, 3.27, 14.33], [0.47, 0.52, 14.33], [3.8, 0.0, 14.33], [7.26, 3.79, 14.33], [-0.19, 5.42, 14.33], [2.95, 5.94, 14.33], [5.65, 3.48, 14.33], [5.42, 0.31, 14.33], [3.08, 0.66, 15.64], [0.38, 3.13, 15.64], [5.18, 5.68, 16.19], [5.53, 1.89, 16.89], [1.38, 5.68, 16.89], [0.0, 0.0, 16.89], [3.46, 3.79, 16.89], [1.73, 1.89, 17.59], [3.83, 6.91, 18.14], [6.53, 4.45, 18.14], [6.44, 7.06, 19.46], [3.93, 4.3, 19.46], [7.26, 3.79, 19.46], [3.8, 0.0, 19.46], [3.96, 1.63, 19.46], [7.1, 2.15, 19.46], [1.5, 7.27, 19.46], [1.26, 4.1, 19.46], [6.53, 4.45, 20.77], [3.83, 6.91, 20.77], [1.73, 1.89, 21.32], [1.36, 5.75, 22.01], [5.53, 1.9, 22.0], [3.38, 3.85, 22.1], [0.04, 0.04, 22.07], [5.19, 5.79, 22.77], [0.3, 3.02, 23.27], [3.04, 0.81, 23.28], [2.91, 3.32, 24.51], [0.51, 0.46, 24.52], [3.25, 7.56, 24.78], [7.17, 3.74, 24.54], [-0.12, 5.35, 24.59], [2.99, 5.95, 25.04], [5.53, 3.59, 24.49], [5.43, 0.39, 24.44], [3.16, 0.62, 25.89], [0.13, 3.01, 25.89], [5.34, 5.66, 26.65], [5.28, 1.95, 26.82], [1.38, 5.02, 27.16], [4.38, 14.95, 28.06], [3.69, 3.95, 27.7], [1.03, 9.47, 7.54], [3.17, 14.47, 7.95], [5.82, 12.06, 7.95], [5.66, 14.55, 9.08], [3.31, 11.96, 9.09], [-0.98, 11.31, 9.12], [3.05, 7.63, 9.12], [3.11, 9.29, 9.08], [6.56, 9.64, 9.08], [0.7, 14.99, 9.07], [0.67, 11.52, 9.09], [5.97, 11.9, 10.53], [2.99, 14.61, 10.53], [1.03, 9.47, 11.09], [0.68, 13.26, 11.71], [4.84, 9.47, 11.71], [2.8, 11.41, 11.67], [6.87, 7.53, 11.67], [4.49, 13.26, 12.42], [-0.32, 10.7, 13.01], [2.38, 8.24, 13.01], [2.29, 10.85, 14.33], [-0.22, 8.09, 14.33], [3.11, 7.58, 14.33], [6.56, 11.36, 14.33], [-0.89, 13.0, 14.33], [2.25, 13.52, 14.33], [4.95, 11.06, 14.33], [4.72, 7.88, 14.33], [2.38, 8.24, 15.64], [-0.32, 10.7, 15.64], [4.49, 13.26, 16.19], [4.84, 9.47, 16.89], [0.68, 13.26, 16.89], [-0.7, 7.58, 16.89], [2.76, 11.36, 16.89], [1.03, 9.47, 17.59], [3.14, 14.49, 18.14], [5.84, 12.03, 18.14], [5.74, 14.64, 19.46], [3.23, 11.88, 19.46], [6.56, 11.36, 19.46], [3.11, 7.58, 19.46], [3.27, 9.21, 19.46], [6.41, 9.73, 19.46], [0.8, 14.85, 19.46], [0.57, 11.67, 19.46], [5.84, 12.03, 20.77], [3.14, 14.49, 20.77], [1.03, 9.47, 21.32], [0.69, 13.19, 22.01], [4.82, 9.43, 21.97], [2.7, 11.34, 22.0], [-0.63, 7.55, 22.08], [4.45, 13.24, 22.76], [-0.11, 10.65, 23.34], [2.62, 8.01, 23.33], [2.36, 10.99, 24.68], [0.0, 8.07, 24.89], [3.82, 0.04, 24.51], [6.47, 11.26, 24.45], [-1.01, 12.92, 24.49], [2.2, 13.59, 24.4], [4.93, 10.9, 24.07], [4.9, 7.71, 24.87], [2.58, 8.53, 25.9], [-0.76, 10.63, 25.9], [5.89, 13.02, 27.08], [4.74, 9.52, 27.07], [2.32, 13.64, 27.56], [-0.23, 7.06, 27.5], [3.84, 11.82, 26.93], [5.3, 10.58, 48.46], [3.21, 11.9, 47.11], [2.87, 9.11, 46.13], [4.46, 12.97, 44.79], [1.58, 8.13, 43.75], [1.71, 10.8, 42.58], [5.52, 10.8, 41.52], [3.14, 11.9, 40.33], [3.02, 9.22, 39.15], [4.58, 13.01, 38.08], [1.59, 8.11, 36.89], [1.71, 10.8, 35.7], [5.52, 10.8, 34.65], [3.16, 11.84, 33.51], [2.78, 9.27, 32.32], [4.23, 12.71, 30.88], [0.71, 7.89, 29.2], [0.81, 10.8, 28.69], [3.05, 14.37, 48.46], [2.35, 0.54, 47.11], [0.62, 12.89, 46.13], [3.6, 1.61, 44.79], [-0.67, 11.92, 43.75], [-0.54, 14.59, 42.58], [3.27, 14.59, 41.52], [2.29, 0.54, 40.33], [0.77, 13.01, 39.15], [3.72, 1.64, 38.08], [-0.66, 11.9, 36.89], [-0.54, 14.59, 35.7], [3.27, 14.59, 34.65], [2.33, 0.63, 33.49], [0.65, 12.94, 32.85], [3.71, 1.49, 31.01], [-0.71, 11.7, 30.88], [-0.16, 14.31, 29.64], [2.19, 3.01, 48.46], [0.1, 4.33, 47.11], [7.37, 1.53, 46.13], [1.35, 5.4, 44.79], [6.08, 0.55, 43.75], [6.21, 3.22, 42.58], [2.41, 3.22, 41.52], [0.04, 4.33, 40.33], [-0.09, 1.64, 39.15], [1.47, 5.43, 38.08], [6.09, 0.54, 36.89], [6.21, 3.22, 35.7], [2.41, 3.22, 34.65], [0.02, 4.35, 33.39], [7.44, 1.54, 32.51], [1.37, 5.39, 30.99], [6.27, 0.41, 30.06], [6.69, 3.33, 29.3], [-0.06, 6.79, 48.46], [5.46, 8.11, 47.11], [5.12, 5.32, 46.13], [6.71, 9.18, 44.79], [3.83, 4.34, 43.75], [3.96, 7.01, 42.58], [0.16, 7.01, 41.52], [5.39, 8.12, 40.33], [5.27, 5.43, 39.15], [-0.78, 9.22, 38.08], [3.84, 4.33, 36.89], [3.96, 7.01, 35.7], [0.16, 7.01, 34.65], [5.19, 8.05, 33.42], [5.16, 5.38, 32.3], [6.23, 8.96, 30.9], [3.9, 4.18, 29.84], [3.56, 7.13, 28.97]], "largest_force_eV_per_A": 0.043}, "notes_on_the_results": {"warnings": ["The joined cell has rearranged, moving an atom of O in Ba₃SiO₅ by 2.1 Å and an atom of Ca in CaBr₂ by 1.2 Å, and another search could end elsewhere.", "Alone, the slab of Ba₃SiO₅ has rearranged, moving an atom of Ba by 1.9 Å, much as in the joined cell. Its bare levels are that slab's, and the work is measured against it."]}, "run_times": ["structure search with the learned potential PET-MAD and D3 (216 atoms): 1,028 s on 16 vCPUs (AMD EPYC).", "r²SCAN+rVV10 potentials and edges of a bulk crystal in our DFT code, 2 runs (6 to 18 atoms): 4 to 9 s each on 16 vCPUs (AMD EPYC).", "HSE06 band edges of a bulk crystal in our DFT code, 2 runs (6 to 18 atoms): 7 to 22 s each on 16 vCPUs (AMD EPYC, Intel Xeon).", "r²SCAN+rVV10 relaxation of a slab in our DFT code, 7 runs (72 to 216 atoms): 93 to 1,576 s each on 16 vCPUs (Intel Xeon).", "r²SCAN+rVV10 single point of a slab in our DFT code, 7 runs (72 to 216 atoms): 59 to 904 s each on 16 vCPUs (AMD EPYC, Intel Xeon)."]}